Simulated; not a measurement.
{"material": "P-3m1 HfS₂(0001) on P-4m2 InGaSb₂(112) [zincblende (110)]", "family": "junctions of semiconductors and insulators", "design": {"substrate": "InGaSb2", "film": "HfS2", "fit": 1}, "method": "One abrupt interface between two stoichiometric slabs in vacuum, at 0 K, with the film strained to the substrate. Indices are on the axes of each space group's standard setting. Each crystal was relaxed beforehand in r²SCAN+rVV10 in VASP. The learned potential PET-MAD ranked its faces and endings, and with D3 chose the arrangement, and but for magnetic metals and some other magnets set the film's thinning and inner displacements and each slab's far face, which DFT holds as they are. r²SCAN+rVV10 in our DFT code (PAW, 480 eV, dipole correction) relaxed up to 6 Å on each side of the interface, and the same atoms of each slab alone, for up to three pairs of endings. The values are those of the pair with the highest work of separation less the cost of its two cuts, which is the potential's less what the bare slabs gain in DFT. Band edges are those of the unstrained bulk crystals in HSE06, plus any spin–orbit shift from r²SCAN in VASP, lined up by the atoms' potentials in each slab's middle, and followed to the interface along any field there.", "check_against_measurements": {"summary": "The valence offsets were compared with published measurements on 103 pairs, whatever face was measured, and the conduction offsets on 40, many of them derived from measured gaps. They were 0.91 and 0.93 eV off (root mean square). Half of the valence offsets were within 0.38 eV, but 19 missed by over 1 eV, and the worst by 3.9 eV. Sorted afterwards, those with a face that is said to be made neutral by a partly filled plane, or with a warning of a field, did no better than predicting no change, and those with a gap of over 6 eV were about 1.2 eV off. The work and the dipole are unchecked. About a fifth of the library was added after this comparison: most of its magnets, ordered alloys and semimetals, every crystal of over 24 atoms, and those with Pr, Nd or a noble gas.", "properties": {"valence offset": {"bar": "missed, with a mean error in a change of 0.92 eV, against a bar of 0.35 and 1.76 for predicting no change", "least_change_taken_as_resolved": "0.95 eV"}, "conduction offset": {"bar": "missed, with a mean error in a change of 0.70 eV, against a bar of 0.35 and 1.42 for predicting no change", "least_change_taken_as_resolved": "0.95 eV"}}}, "warnings": ["InGaSb₂ is a small ordered cell, which stands for a crystal whose mixed atoms are usually disordered. Its gap and band edges may differ from a random one's by a few tenths of an eV.", "Nothing tests how far the two crystals would react in time, or whether this interface could be grown. Other faces, endings or oxygen contents can give very different values."], "caution": "Some of these results are doubtful; see the notes after them.", "substrate": {"formula": "InGaSb2", "space_group": "P-4m2", "lattice_lengths_A": [4.445, 4.445, 6.388], "face": "(112)", "cells_in_the_ending": 1, "outer_planes_before_relaxing": "InGaSb₂, InGaSb₂ at 2.3 Å", "on_the_relaxed_bare_face": "each element's outermost atom lies at a depth of 0.0 Å for Sb, 0.8 Å for In and 0.9 Å for Ga", "hse06_gap_eV": 0.11, "r2scan_rvv10_gap_without_spin_orbit_coupling_eV": 0.06, "spin_orbit_coupling_included": true, "bare_ionisation_energy_eV": 4.49, "bare_electron_affinity_eV": 4.38}, "film": {"formula": "HfS2", "space_group": "P-3m1", "lattice_lengths_A": [3.63, 3.63, 5.885], "face": "(0001)", "cells_in_the_ending": 1, "outer_planes_before_relaxing": "S, Hf at 1.4 Å, S at 2.9 Å", "on_the_relaxed_bare_face": "each element's outermost atom lies at a depth of 0.0 Å for S and 1.4 Å for Hf", "note": "The lattice lengths are the unstrained crystal's, and the bare levels the strained film's.", "hse06_gap_eV": 1.85, "r2scan_rvv10_gap_without_spin_orbit_coupling_eV": 1.33, "spin_orbit_coupling_included": true, "bare_ionisation_energy_eV": 6.8, "bare_electron_affinity_eV": 4.96}, "fit": "10 cells of HfS₂(0001) on 2 of InGaSb₂(112), with [1-100] along [1-10], in 112.7 Å² and 200 atoms; the film is strained by +0.0% and −1.2% in the plane and +0.6% along its normal", "values": {"valence_offset_eV": -1.77, "conduction_offset_eV": -0.04, "work_of_separation_J_per_m2": 0.21, "shortest_distance_across_A": 3.44, "interface_dipole_eV": 0.54, "alignment": "between types I and II, as the two conduction edges are nearly level"}, "standard_errors": {"valence_offset_eV": 0.2, "conduction_offset_eV": 0.2, "interface_dipole_eV": 0.2}, "definitions": {"valence_offset_eV": "The film's valence edge less the substrate's.", "conduction_offset_eV": "The film's conduction edge less the substrate's.", "work_of_separation_J_per_m2": "The energy to part the interface into two relaxed slabs, with the film still strained.", "shortest_distance_across_A": "The shortest distance between an atom of the substrate and one of the film.", "interface_dipole_eV": "How far joining raises the film's levels against the substrate's, from where a common vacuum level puts them.", "standard_errors": "Rough allowances for tied endings, a field in a slab, charge in r²SCAN's bands or a semimetal's gap on the k-mesh. They aren't statistical, and leave out the method's own error."}, "search": ["the learned potential PET-MAD, with D3's dispersion, relaxed 32 placings, and has a work of separation of 0.26 J/m² for this one", "InGaSb₂ ends, before relaxing and in one cell of its face, in InGaSb₂, InGaSb₂ at 2.3 Å", "HfS₂ ends, before relaxing and in one cell of its face, in S, Hf at 1.4 Å, S at 2.9 Å", "InGaSb₂'s indices are on its ordered cell's axes, and its (112) is the (110) face of its parent zincblende"], "other_endings": [], "bonding": "shortest distance across 3.44 Å (S–Sb, the film's atom first); contacts within 1.17 times their covalent radii and 0.7 Å of both atoms' shortest: none", "structure": {"cell_A": [[6.286, 0.0, 0.0], [0.0, 17.924, 0.0], [0.0, 0.0, 57.6]], "symbols": "Sb In Ga Sb Sb In Ga Sb Sb In Ga Sb Sb In Ga Sb Sb In Ga Sb Sb In Ga Sb Sb In Ga Sb Sb In Ga Sb Sb In Ga Sb Sb In Ga Sb Sb In Ga Sb Sb In Ga Sb Sb In Ga Sb Sb In Ga Sb Sb In Ga Sb Sb In Ga Sb Sb In Ga Sb Sb In Ga Sb Sb In Ga Sb Sb In Ga Sb S Hf S S Hf S S Hf S S Hf S S Hf S S Hf S S Hf S S Hf S S Hf S S Hf S S Hf S S Hf S S Hf S S Hf S S Hf S S Hf S S Hf S S Hf S S Hf S S Hf S S Hf S S Hf S S Hf S S Hf S S Hf S S Hf S S Hf S S Hf S S Hf S S Hf S S Hf S S Hf S S Hf S S Hf S S Hf S S Hf S S Hf S S Hf S S Hf S S Hf S", "substrate_atoms": 80, "positions_from_the_learned_potential_A": [[1.5, 8.56, 6.61], [2.68, 1.99, 7.45], [2.7, 6.4, 7.52], [1.28, 4.32, 6.76], [4.77, 6.37, 9.14], [0.08, 8.69, 9.09], [0.04, 4.2, 9.14], [4.76, 2.04, 9.3], [1.57, 4.15, 11.35], [3.14, 6.47, 11.43], [3.14, 1.99, 11.43], [1.57, 8.79, 11.5], [4.71, 1.94, 13.59], [0.0, 4.26, 13.67], [0.0, 8.74, 13.67], [4.71, 6.58, 13.74], [1.57, 8.7, 15.83], [3.14, 2.06, 15.91], [3.14, 6.54, 15.91], [1.57, 4.38, 15.98], [4.71, 6.5, 18.07], [0.0, 8.82, 18.15], [0.0, 4.34, 18.15], [4.71, 2.17, 18.22], [1.57, 4.29, 20.31], [3.14, 6.61, 20.39], [3.14, 2.13, 20.39], [1.57, 8.93, 20.46], [4.68, 2.07, 22.57], [6.27, 4.38, 22.62], [0.0, 8.88, 22.64], [4.71, 6.72, 22.71], [1.58, 8.81, 24.81], [3.22, 2.17, 25.0], [3.19, 6.68, 24.93], [1.63, 4.5, 24.89], [4.42, 6.5, 27.29], [5.86, 17.83, 26.63], [5.87, 4.44, 26.53], [4.65, 2.29, 27.44], [1.5, 17.52, 6.61], [2.68, 10.96, 7.45], [2.7, 15.37, 7.52], [1.28, 13.28, 6.76], [4.77, 15.33, 9.14], [0.08, 17.65, 9.09], [0.04, 13.16, 9.14], [4.76, 11.01, 9.3], [1.57, 13.11, 11.35], [3.14, 15.43, 11.43], [3.14, 10.95, 11.43], [1.57, 17.75, 11.5], [4.71, 10.91, 13.59], [0.0, 13.23, 13.67], [0.0, 17.71, 13.67], [4.71, 15.54, 13.74], [1.57, 17.66, 15.83], [3.14, 11.02, 15.91], [3.14, 15.5, 15.91], [1.57, 13.34, 15.98], [4.71, 15.46, 18.07], [0.0, 17.78, 18.15], [0.0, 13.3, 18.15], [4.71, 11.14, 18.22], [1.57, 13.26, 20.31], [3.14, 15.57, 20.39], [3.14, 11.09, 20.39], [1.57, 17.89, 20.46], [4.68, 11.02, 22.57], [6.28, 13.33, 22.62], [6.28, 17.84, 22.62], [4.72, 15.67, 22.7], [1.63, 17.78, 24.74], [3.2, 11.11, 25.0], [3.21, 15.63, 24.93], [1.64, 13.46, 24.88], [4.44, 15.52, 27.28], [5.83, 8.87, 26.76], [5.87, 13.44, 26.52], [4.63, 11.32, 27.42], [4.22, 9.02, 50.99], [5.27, 7.22, 49.54], [3.19, 7.22, 48.1], [4.24, 9.02, 45.09], [5.29, 7.23, 43.64], [3.2, 7.23, 42.19], [4.24, 9.02, 39.17], [5.29, 7.23, 37.72], [3.2, 7.23, 36.27], [4.25, 9.0, 33.3], [5.3, 7.21, 31.85], [3.2, 7.22, 30.42], [4.22, 12.6, 50.99], [5.27, 10.8, 49.54], [3.19, 10.81, 48.1], [4.24, 12.61, 45.09], [5.29, 10.81, 43.64], [3.2, 10.81, 42.19], [4.24, 12.61, 39.17], [5.29, 10.81, 37.72], [3.2, 10.81, 36.27], [4.25, 12.59, 33.29], [5.3, 10.8, 31.86], [3.2, 10.79, 30.43], [1.08, 10.81, 50.99], [2.13, 9.01, 49.54], [0.04, 9.02, 48.1], [1.09, 10.81, 45.09], [2.15, 9.02, 43.64], [0.06, 9.02, 42.19], [1.09, 10.81, 39.17], [2.15, 9.02, 37.72], [0.06, 9.02, 36.27], [1.09, 10.8, 33.3], [2.16, 9.0, 31.87], [0.07, 9.0, 30.37], [4.22, 16.19, 50.99], [5.27, 14.39, 49.54], [3.19, 14.39, 48.1], [4.24, 16.19, 45.09], [5.29, 14.4, 43.64], [3.2, 14.4, 42.19], [4.24, 16.19, 39.17], [5.29, 14.4, 37.72], [3.2, 14.4, 36.27], [4.25, 16.18, 33.27], [5.31, 14.38, 31.85], [3.22, 14.36, 30.4], [1.08, 14.4, 50.99], [2.13, 12.6, 49.54], [0.04, 12.6, 48.1], [1.09, 14.4, 45.09], [2.15, 12.61, 43.64], [0.06, 12.6, 42.19], [1.09, 14.4, 39.17], [2.15, 12.61, 37.72], [0.06, 12.6, 36.27], [1.11, 14.4, 33.28], [2.16, 12.59, 31.87], [0.07, 12.59, 30.39], [4.22, 1.85, 50.99], [5.27, 0.05, 49.54], [3.19, 0.06, 48.1], [4.24, 1.85, 45.09], [5.29, 0.06, 43.64], [3.2, 0.06, 42.19], [4.24, 1.85, 39.17], [5.29, 0.06, 37.72], [3.2, 0.06, 36.27], [4.25, 1.83, 33.28], [5.31, 0.04, 31.85], [3.23, 0.05, 30.36], [1.08, 0.06, 50.99], [2.13, 16.18, 49.54], [0.04, 16.19, 48.1], [1.09, 0.06, 45.09], [2.15, 16.19, 43.64], [0.06, 16.19, 42.19], [1.09, 0.06, 39.17], [2.15, 16.19, 37.72], [0.06, 16.19, 36.27], [1.12, 0.04, 33.27], [2.17, 16.17, 31.82], [0.07, 16.17, 30.37], [4.22, 5.43, 50.99], [5.27, 3.63, 49.54], [3.19, 3.64, 48.1], [4.24, 5.44, 45.09], [5.29, 3.64, 43.64], [3.2, 3.64, 42.19], [4.24, 5.44, 39.17], [5.29, 3.64, 37.72], [3.2, 3.64, 36.27], [4.25, 5.42, 33.29], [5.31, 3.63, 31.86], [3.22, 3.64, 30.4], [1.08, 3.64, 50.99], [2.13, 1.84, 49.54], [0.04, 1.85, 48.1], [1.09, 3.64, 45.09], [2.15, 1.85, 43.64], [0.06, 1.85, 42.19], [1.09, 3.64, 39.17], [2.15, 1.85, 37.72], [0.06, 1.85, 36.27], [1.11, 3.62, 33.29], [2.17, 1.83, 31.84], [0.07, 1.84, 30.4], [1.08, 7.23, 50.99], [2.13, 5.43, 49.54], [0.04, 5.43, 48.1], [1.09, 7.23, 45.09], [2.15, 5.44, 43.64], [0.06, 5.43, 42.19], [1.09, 7.23, 39.17], [2.15, 5.44, 37.72], [0.06, 5.43, 36.27], [1.09, 7.21, 33.3], [2.16, 5.42, 31.85], [0.06, 5.42, 30.38]], "relaxed_positions_A": [[1.5, 8.56, 6.61], [2.68, 1.99, 7.45], [2.7, 6.4, 7.52], [1.28, 4.32, 6.76], [4.77, 6.37, 9.14], [0.08, 8.69, 9.09], [0.04, 4.2, 9.14], [4.76, 2.04, 9.3], [1.57, 4.15, 11.35], [3.14, 6.47, 11.43], [3.14, 1.99, 11.43], [1.57, 8.79, 11.5], [4.71, 1.94, 13.59], [0.0, 4.26, 13.67], [0.0, 8.74, 13.67], [4.71, 6.58, 13.74], [1.57, 8.7, 15.83], [3.14, 2.06, 15.91], [3.14, 6.54, 15.91], [1.57, 4.38, 15.98], [4.71, 6.5, 18.07], [0.0, 8.82, 18.15], [0.0, 4.34, 18.15], [4.71, 2.17, 18.22], [1.57, 4.29, 20.31], [3.14, 6.61, 20.39], [3.14, 2.13, 20.39], [1.57, 8.93, 20.46], [4.68, 2.06, 22.57], [6.27, 4.37, 22.61], [0.0, 8.89, 22.62], [4.72, 6.72, 22.7], [1.57, 8.81, 24.79], [3.21, 2.16, 24.98], [3.19, 6.68, 24.89], [1.64, 4.5, 24.88], [4.4, 6.5, 27.26], [5.86, 17.82, 26.64], [5.88, 4.44, 26.52], [4.65, 2.29, 27.41], [1.5, 17.52, 6.61], [2.68, 10.96, 7.45], [2.7, 15.37, 7.52], [1.28, 13.28, 6.76], [4.77, 15.33, 9.14], [0.08, 17.65, 9.09], [0.04, 13.16, 9.14], [4.76, 11.01, 9.3], [1.57, 13.11, 11.35], [3.14, 15.43, 11.43], [3.14, 10.95, 11.43], [1.57, 17.75, 11.5], [4.71, 10.91, 13.59], [0.0, 13.23, 13.67], [0.0, 17.71, 13.67], [4.71, 15.54, 13.74], [1.57, 17.66, 15.83], [3.14, 11.02, 15.91], [3.14, 15.5, 15.91], [1.57, 13.34, 15.98], [4.71, 15.46, 18.07], [0.0, 17.78, 18.15], [0.0, 13.3, 18.15], [4.71, 11.14, 18.22], [1.57, 13.26, 20.31], [3.14, 15.57, 20.39], [3.14, 11.09, 20.39], [1.57, 17.89, 20.46], [4.68, 11.02, 22.57], [6.27, 13.32, 22.61], [6.29, 17.85, 22.61], [4.74, 15.67, 22.69], [1.62, 17.77, 24.74], [3.19, 11.1, 24.98], [3.21, 15.64, 24.87], [1.65, 13.47, 24.87], [4.41, 15.52, 27.25], [5.83, 8.86, 26.74], [5.88, 13.45, 26.5], [4.65, 11.31, 27.39], [4.2, 9.0, 51.04], [5.26, 7.21, 49.59], [3.17, 7.21, 48.15], [4.22, 9.01, 45.14], [5.27, 7.21, 43.69], [3.18, 7.21, 42.25], [4.22, 9.01, 39.22], [5.27, 7.21, 37.77], [3.18, 7.21, 36.33], [4.24, 9.0, 33.34], [5.29, 7.21, 31.89], [3.2, 7.22, 30.45], [4.2, 12.59, 51.04], [5.26, 10.79, 49.59], [3.17, 10.8, 48.15], [4.22, 12.59, 45.14], [5.27, 10.8, 43.69], [3.18, 10.8, 42.25], [4.22, 12.59, 39.22], [5.27, 10.8, 37.77], [3.18, 10.8, 36.33], [4.25, 12.6, 33.33], [5.29, 10.8, 31.9], [3.19, 10.79, 30.46], [1.06, 10.8, 51.04], [2.11, 9.0, 49.59], [0.03, 9.0, 48.15], [1.08, 10.8, 45.14], [2.13, 9.01, 43.69], [0.04, 9.01, 42.25], [1.08, 10.8, 39.22], [2.13, 9.01, 37.77], [0.04, 9.01, 36.33], [1.08, 10.8, 33.35], [2.15, 9.0, 31.9], [0.06, 9.01, 30.42], [4.2, 16.17, 51.04], [5.26, 14.38, 49.59], [3.17, 14.38, 48.15], [4.22, 16.18, 45.14], [5.27, 14.38, 43.69], [3.18, 14.38, 42.25], [4.22, 16.18, 39.22], [5.27, 14.38, 37.77], [3.18, 14.38, 36.33], [4.24, 16.18, 33.3], [5.3, 14.38, 31.87], [3.2, 14.36, 30.42], [1.06, 14.38, 51.04], [2.11, 12.58, 49.59], [0.03, 12.59, 48.15], [1.08, 14.38, 45.14], [2.13, 12.59, 43.69], [0.04, 12.59, 42.25], [1.08, 14.38, 39.22], [2.13, 12.59, 37.77], [0.04, 12.59, 36.33], [1.09, 14.4, 33.32], [2.15, 12.59, 31.89], [0.06, 12.58, 30.42], [4.2, 1.83, 51.04], [5.26, 0.04, 49.59], [3.17, 0.04, 48.15], [4.22, 1.84, 45.14], [5.27, 0.04, 43.69], [3.18, 0.04, 42.25], [4.22, 1.84, 39.22], [5.27, 0.04, 37.77], [3.18, 0.04, 36.33], [4.25, 1.83, 33.31], [5.31, 0.04, 31.86], [3.21, 0.05, 30.39], [1.06, 0.04, 51.04], [2.11, 16.17, 49.59], [0.03, 16.17, 48.15], [1.08, 0.04, 45.14], [2.13, 16.18, 43.69], [0.04, 16.18, 42.25], [1.08, 0.04, 39.22], [2.13, 16.18, 37.77], [0.04, 16.18, 36.33], [1.11, 0.04, 33.3], [2.16, 16.17, 31.85], [0.06, 16.17, 30.4], [4.2, 5.42, 51.04], [5.26, 3.62, 49.59], [3.17, 3.63, 48.15], [4.22, 5.42, 45.14], [5.27, 3.63, 43.69], [3.18, 3.63, 42.25], [4.22, 5.42, 39.22], [5.27, 3.63, 37.77], [3.18, 3.63, 36.33], [4.24, 5.42, 33.33], [5.3, 3.63, 31.88], [3.21, 3.64, 30.42], [1.06, 3.63, 51.04], [2.11, 1.83, 49.59], [0.03, 1.83, 48.15], [1.08, 3.63, 45.14], [2.13, 1.84, 43.69], [0.04, 1.84, 42.25], [1.08, 3.63, 39.22], [2.13, 1.84, 37.77], [0.04, 1.84, 36.33], [1.1, 3.62, 33.32], [2.16, 1.84, 31.86], [0.07, 1.84, 30.42], [1.06, 7.21, 51.04], [2.11, 5.41, 49.59], [0.03, 5.42, 48.15], [1.08, 7.21, 45.14], [2.13, 5.42, 43.69], [0.04, 5.42, 42.25], [1.08, 7.21, 39.22], [2.13, 5.42, 37.77], [0.04, 5.42, 36.33], [1.08, 7.21, 33.34], [2.15, 5.42, 31.88], [0.06, 5.42, 30.41]], "largest_force_eV_per_A": 0.028}, "notes_on_the_results": {"warnings": ["r²SCAN inverts InGaSb₂'s bands, at least with spin–orbit coupling, so its shifts are those of its p and s levels at Γ, which were told apart once beforehand. Its edges are less sure for that.", "In r²SCAN's narrower gaps the two crystals' bands overlap, so charge that passes between them may make the offsets too small."]}, "run_times": ["structure search with the learned potential PET-MAD and D3 (200 atoms): 354 s on 16 vCPUs (AMD EPYC).", "r²SCAN+rVV10 potentials and edges of a bulk crystal in our DFT code, 2 runs (3 to 4 atoms): 4 to 5 s each on 16 vCPUs (AMD EPYC).", "HSE06 band edges of a bulk crystal in our DFT code, 2 runs (3 to 4 atoms): 6 to 8 s each on 16 vCPUs (AMD EPYC).", "r²SCAN+rVV10 relaxation of a slab in our DFT code (200 atoms): 1,022 s on 60 vCPUs (Intel Xeon).", "r²SCAN+rVV10 single point of a slab in our DFT code (200 atoms): 522 s on 60 vCPUs (Intel Xeon).", "r²SCAN+rVV10 relaxation of a slab in our DFT code, 2 runs (80 to 120 atoms): 152 to 213 s each on 16 vCPUs (AMD EPYC, Intel Xeon).", "r²SCAN+rVV10 single point of a slab in our DFT code, 2 runs (80 to 120 atoms): 106 to 145 s each on 16 vCPUs (Intel Xeon)."]}